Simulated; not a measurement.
{"material": "P6₃/mmc Mg(0001) on I-42d CuGaTe₂(103)", "family": "metals on semiconductors and insulators", "design": {"substrate": "CuGaTe2", "film": "Mg", "fit": 1}, "method": "One abrupt interface between two stoichiometric slabs in vacuum, at 0 K, with the film strained to the substrate. Indices are on the axes of each space group's standard setting. Each crystal was relaxed beforehand in r²SCAN+rVV10 in VASP. The learned potential PET-MAD ranked its faces and endings, and with D3 chose the arrangement, and but for magnetic metals and some other magnets set the film's thinning and inner displacements and each slab's far face, which DFT holds as they are. r²SCAN+rVV10 in our DFT code (PAW, 480 eV, dipole correction) relaxed up to 6 Å on each side of the interface, and the same atoms of each slab alone, for up to three pairs of endings. The values are those of the pair with the highest work of separation less the cost of its two cuts, which is the potential's less what the bare slabs gain in DFT. Band edges are those of the unstrained bulk crystals in HSE06, plus any spin–orbit shift from r²SCAN in VASP, lined up by the atoms' potentials in each slab's middle, and followed to the interface along any field there.", "check_against_measurements": {"summary": "The barriers were compared with published measurements on 249 pairs, whatever face was measured and with a pair's two barriers related by its measured gap, and were 0.45 eV off for electrons and 0.53 for holes (root mean square), with the largest misses on wide gaps. Their differences between two substrates under one metal beat predicting none, though for electrons only narrowly without the gaps of over 5 eV, but those between two metals on one substrate didn't: they were 0.44 eV off against 0.38, though 70% of those measured at 0.2 eV or more had the right sign. The works were compared with those of 62 pairs, mostly from liquid drops on ceramics or glass and then raised by 28% (the median by which the solid metals' calculated surface energies exceed their liquids' measured surface tensions), and were 0.76 J/m² too high on average, most of all on nitrides, SiC and diamond, and their differences were worse than predicting none (1.04 against 0.54 J/m²). The dipole is unchecked. Where two metals' barriers were calculated to differ by 0.65 eV or more, the measured difference was typically a third of that, so a ranking of metals is the calculation's, and may not hold in real contacts. The 25 electron barriers that were calculated at 0.6 eV or less, with 1.5 eV or more for holes, were 0.5 eV too low on average. About a fifth of the library was added after this comparison: most of its magnets, ordered alloys and semimetals, every crystal of over 24 atoms, and those with Pr, Nd or a noble gas. Eleven electron barriers with those metals, seven of them Cr's, were then 0.77 eV off, or 0.43 without Cr on BN, which was 2.2 eV too low. Three more were stopped unfinished.", "properties": {"electron barrier": {"bar": "missed, with an error in a change of substrate of 0.63 eV, against a bar of 0.40 and 1.31 for predicting no change", "least_change_taken_as_resolved": "0.65 eV"}, "hole barrier": {"bar": "missed, with an error in a change of substrate of 0.80 eV, against a bar of 0.40 and 1.71 for predicting no change", "least_change_taken_as_resolved": "0.8 eV"}}, "failed": {"a barrier's change between two metals on one substrate": "an error of 0.44 eV, against a bar of 0.40 and 0.38 for predicting no change", "work of separation": "an error in a change of 1.04 J/m², against a bar of 0.45 and 0.54 for predicting no change"}}, "known_limit": "Against measurements of liquid metals on crystals with a gap, this method's works of separation did worse than predicting no change. They are those of ideal, clean faces, and can be many times the measured ones, above all on diamond, SiC and nitrides. Our DFT code often warns that a k-mesh, which is shifted off Γ, lacks the crystal's symmetry. For 107 bulk crystals with that warning, the HSE06 gaps were within 0.1 eV of VASP's. Its effect on the slabs is untested.", "warnings": ["Nothing tests how far the two crystals would react in time, or whether this interface could be grown. Other faces, endings or oxygen contents can give very different values."], "substrate": {"formula": "CuGaTe2", "space_group": "I-42d", "lattice_lengths_A": [6.003, 6.003, 11.971], "face": "(103)", "cells_in_the_ending": 1, "outer_planes_before_relaxing": "Cu, Te at 0.4 Å, Cu at 0.8 Å, Te at 1.3 Å", "on_the_relaxed_bare_face": "each element's outermost atom lies at a depth of 0.0 Å for Te, 0.7 Å for Cu and 2.0 Å for Ga", "hse06_gap_eV": 1.2, "r2scan_rvv10_gap_without_spin_orbit_coupling_eV": 0.78, "spin_orbit_coupling_included": true, "bare_ionisation_energy_eV": 5.06, "bare_electron_affinity_eV": 3.86}, "film": {"formula": "Mg", "space_group": "P6_3/mmc", "lattice_lengths_A": [3.142, 3.142, 5.236], "face": "(0001)", "cells_in_the_ending": 1, "outer_planes_before_relaxing": "Mg, Mg at 2.6 Å", "note": "The lattice lengths are the unstrained crystal's, and the bare levels the strained film's.", "bare_work_function_eV": 3.86}, "fit": "8 cells of Mg(0001) on 1 of CuGaTe₂(103), with [11-20] along [010], in 64.9 Å² and 96 atoms; the film is strained by −0.7% and −4.5% in the plane and +1.2% along its normal", "values": {"electron_barrier_eV": 0.77, "hole_barrier_eV": 0.43, "work_of_separation_J_per_m2": 1.0, "shortest_distance_across_A": 2.59, "interface_dipole_eV": -0.77}, "standard_errors": {}, "definitions": {"electron_barrier_eV": "The substrate's conduction edge less the Fermi level.", "hole_barrier_eV": "The Fermi level less the substrate's valence edge.", "work_of_separation_J_per_m2": "The energy to part the interface into two relaxed slabs, with the film still strained.", "shortest_distance_across_A": "The shortest distance between an atom of the substrate and one of the film.", "interface_dipole_eV": "How far joining raises the film's levels against the substrate's, from where a common vacuum level puts them."}, "search": ["the learned potential PET-MAD, with D3's dispersion, relaxed 32 placings of 2 pairs of endings, and has a work of separation of 1.11 J/m² for this one", "CuGaTe₂ ends, before relaxing and in one cell of its face, in Cu, Te at 0.4 Å, Cu at 0.8 Å, Te at 1.3 Å", "Mg ends, before relaxing and in one cell of its face, in Mg, Mg at 2.6 Å"], "other_endings": ["in the same DFT with CuGaTe₂ ending in Te, Ga at 0.4 Å, Te at 0.8 Å, Ga at 1.2 Å, which ranks 0.06 J/m² behind: electron barrier 0.80 eV, hole barrier 0.40 eV, dipole −1.04 eV and work of separation 0.94 J/m², with a bare ionisation energy of 5.30 eV for CuGaTe₂ and Mg–Ga nearest across (its joined cell's furthest atom, of Mg, moved 0.61 Å)"], "bonding": "shortest distance across 2.59 Å (Mg–Cu, the film's atom first); contacts within 1.17 times their covalent radii and 0.7 Å of both atoms' shortest: Mg–Cu 9.2 per nm² at 2.59–2.78 Å, Mg–Te 7.7 per nm² at 2.85–3.07 Å, Mg–Ga 1.5 per nm² at 2.93 Å", "structure": {"cell_A": [[6.003, 0.0, 0.0], [-3.002, 10.812, 0.0], [0.0, 0.0, 48.0]], "symbols": "Te Ga Te Ga Te Cu Te Cu Te Ga Te Ga Te Cu Te Cu Te Ga Te Ga Te Cu Te Cu Te Ga Te Ga Te Cu Te Cu Te Ga Te Ga Te Cu Te Cu Te Ga Te Ga Te Cu Te Cu Te Ga Te Ga Te Cu Te Cu Mg Mg Mg Mg Mg Mg Mg Mg Mg Mg Mg Mg Mg Mg Mg Mg Mg Mg Mg Mg Mg Mg Mg Mg Mg Mg Mg Mg Mg Mg Mg Mg Mg Mg Mg Mg Mg Mg Mg Mg", "substrate_atoms": 56, "positions_from_the_learned_potential_A": [[-1.65, 6.22, 6.54], [-0.5, 4.37, 7.68], [4.42, 2.01, 7.37], [5.61, 0.08, 8.6], [1.43, 8.63, 8.28], [3.09, 6.65, 8.72], [1.58, 4.57, 9.25], [3.08, 2.48, 9.55], [1.61, 0.45, 10.18], [0.02, 9.02, 10.47], [-1.59, 7.0, 10.91], [0.02, 4.95, 11.34], [4.5, 2.82, 11.69], [-0.0, 0.78, 12.16], [1.57, 9.52, 12.58], [3.0, 7.44, 12.99], [1.5, 5.42, 13.44], [3.0, 3.28, 13.82], [1.43, 1.21, 14.24], [-0.0, 9.94, 14.65], [-1.5, 7.8, 15.03], [-0.0, 5.78, 15.48], [4.57, 3.71, 15.9], [-0.0, 1.63, 16.31], [1.5, 10.42, 16.77], [3.0, 8.28, 17.14], [1.43, 6.21, 17.56], [3.0, 4.13, 17.98], [1.5, 1.99, 18.35], [0.0, 10.78, 18.81], [-1.43, 8.71, 19.22], [-0.0, 6.63, 19.64], [4.5, 4.61, 20.09], [-0.0, 2.47, 20.47], [4.43, 0.39, 20.88], [3.0, 9.13, 21.3], [1.5, 6.99, 21.68], [3.0, 4.97, 22.13], [1.57, 2.89, 22.54], [3.0, 0.81, 22.96], [-1.5, 9.61, 23.41], [0.0, 7.47, 23.79], [4.42, 5.4, 24.22], [0.01, 3.36, 24.65], [4.5, 1.18, 24.96], [2.94, 9.93, 25.4], [1.59, 7.84, 25.87], [3.09, 5.84, 26.36], [1.49, 3.88, 26.83], [2.81, 1.62, 26.96], [-1.55, 10.23, 27.46], [0.56, 8.64, 28.25], [-1.4, 6.39, 28.41], [0.02, 4.25, 28.96], [4.65, 1.9, 28.85], [2.4, 10.14, 29.07], [4.48, 3.41, 41.46], [-0.02, 4.36, 38.82], [4.48, 3.41, 36.19], [0.0, 4.39, 33.67], [4.55, 3.46, 31.2], [-0.02, 6.11, 41.46], [1.48, 7.07, 38.82], [-0.02, 6.12, 36.19], [1.47, 7.06, 33.57], [0.03, 6.07, 30.95], [1.48, 3.41, 41.46], [2.98, 4.36, 38.82], [1.48, 3.41, 36.19], [2.99, 4.41, 33.57], [1.53, 3.4, 30.99], [2.98, 6.11, 41.46], [-1.52, 7.07, 38.82], [2.98, 6.12, 36.19], [-1.53, 7.1, 33.43], [2.94, 6.06, 30.77], [-1.52, 8.82, 41.46], [-0.02, 9.77, 38.82], [-1.52, 8.82, 36.19], [-0.07, 9.78, 33.51], [-1.6, 8.81, 30.55], [1.48, 8.82, 41.46], [2.98, 9.77, 38.82], [1.48, 8.82, 36.19], [2.95, 9.75, 33.65], [1.45, 8.74, 31.03], [-0.02, 0.71, 41.46], [1.48, 1.66, 38.82], [-0.02, 0.71, 36.19], [1.52, 1.7, 33.6], [0.12, 0.65, 31.2], [2.98, 0.71, 41.46], [4.48, 1.66, 38.82], [2.98, 0.71, 36.19], [4.5, 1.65, 33.63], [3.07, 0.65, 30.92]], "relaxed_positions_A": [[-1.65, 6.22, 6.54], [-0.5, 4.37, 7.68], [4.42, 2.01, 7.37], [5.61, 0.08, 8.6], [1.43, 8.63, 8.28], [3.09, 6.65, 8.72], [1.58, 4.57, 9.25], [3.08, 2.48, 9.55], [1.61, 0.45, 10.18], [0.02, 9.02, 10.47], [-1.59, 7.0, 10.91], [0.02, 4.95, 11.34], [4.5, 2.82, 11.69], [0.0, 0.78, 12.16], [1.57, 9.52, 12.58], [3.0, 7.44, 12.99], [1.5, 5.42, 13.44], [3.0, 3.28, 13.82], [1.43, 1.21, 14.24], [0.0, 9.94, 14.65], [-1.5, 7.8, 15.03], [0.0, 5.78, 15.48], [4.57, 3.71, 15.9], [0.0, 1.63, 16.31], [1.5, 10.42, 16.77], [3.0, 8.28, 17.14], [1.43, 6.21, 17.56], [3.0, 4.13, 17.98], [1.5, 1.99, 18.35], [0.0, 10.78, 18.81], [-1.43, 8.71, 19.22], [0.0, 6.63, 19.64], [4.5, 4.61, 20.09], [0.0, 2.47, 20.47], [4.43, 0.39, 20.88], [3.0, 9.13, 21.3], [1.5, 6.99, 21.68], [3.0, 4.97, 22.13], [1.57, 2.89, 22.54], [3.0, 0.81, 22.96], [-1.5, 9.61, 23.41], [0.0, 7.47, 23.79], [4.42, 5.39, 24.21], [-0.0, 3.34, 24.65], [4.49, 1.18, 24.97], [2.91, 9.9, 25.36], [1.56, 7.83, 25.87], [3.08, 5.81, 26.33], [1.47, 3.87, 26.84], [2.78, 1.6, 26.95], [-1.55, 10.19, 27.39], [0.6, 8.69, 28.26], [-1.43, 6.4, 28.4], [-0.02, 4.24, 28.98], [4.62, 1.85, 28.84], [2.5, 10.15, 29.11], [4.5, 3.43, 41.51], [-0.0, 4.38, 38.86], [4.5, 3.43, 36.24], [0.01, 4.41, 33.7], [4.54, 3.46, 31.19], [-0.0, 6.13, 41.51], [1.5, 7.08, 38.86], [-0.0, 6.13, 36.24], [1.49, 7.07, 33.61], [0.03, 6.08, 30.97], [1.5, 3.43, 41.51], [3.0, 4.38, 38.86], [1.5, 3.43, 36.24], [2.99, 4.42, 33.6], [1.52, 3.42, 31.03], [3.0, 6.13, 41.51], [-1.5, 7.08, 38.86], [3.0, 6.13, 36.24], [-1.52, 7.11, 33.47], [2.97, 6.08, 30.81], [-1.5, 8.83, 41.51], [-0.0, 9.79, 38.86], [-1.5, 8.84, 36.24], [-0.05, 9.79, 33.56], [-1.56, 8.82, 30.59], [1.5, 8.83, 41.51], [3.0, 9.79, 38.86], [1.5, 8.84, 36.24], [2.97, 9.75, 33.71], [1.47, 8.77, 31.05], [-0.0, 0.72, 41.51], [1.5, 1.68, 38.86], [-0.0, 0.73, 36.24], [1.53, 1.71, 33.64], [0.11, 0.66, 31.25], [3.0, 0.72, 41.51], [4.5, 1.68, 38.86], [3.0, 0.73, 36.24], [4.51, 1.67, 33.68], [3.06, 0.7, 30.98]], "largest_force_eV_per_A": 0.019}, "run_times": ["structure search with the learned potential PET-MAD and D3 (96 atoms): 182 s on 16 vCPUs (AMD EPYC).", "r²SCAN+rVV10 potentials and edges of a bulk crystal in our DFT code (8 atoms): 8 s on 16 vCPUs (AMD EPYC).", "HSE06 band edges of a bulk crystal in our DFT code (8 atoms): 24 s on 16 vCPUs (Intel Xeon).", "r²SCAN+rVV10 relaxation of a slab in our DFT code, 5 runs (40 to 96 atoms): 25 to 297 s each on 16 vCPUs (AMD EPYC, Intel Xeon).", "r²SCAN+rVV10 single point of a slab in our DFT code, 5 runs (40 to 96 atoms): 46 to 390 s each on 16 vCPUs (AMD EPYC, Intel Xeon)."]}